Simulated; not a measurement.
{"formula": "Tl5At2Br3", "space_group": "C2/m", "property": "orbital make-up of the electronic states", "method": {"name": "r²SCAN+rVV10, with Löwdin's projections of the states", "program": "our DFT code", "known_error": "In our tests on 61 crystals, our DFT code and VASP agreed within 0.05 eV on a centre and 1 point on a share nine times in ten, but another choice of orbitals often changes a share by 10 to 60% of itself, and typically moves a centre by 0.1 eV, or by 0.3 for an early metal's d and 0.7 for a metal's p."}, "notes": ["Our DFT code projects the states on free atoms' orbitals, made orthogonal by Löwdin's method, and our own script averages over energy, so counts and shares are approximate.", "A shell's centre is the mean energy of the middle 80% of its filled states, over all its element's atoms, and its marks are the means around their 10% and 90% points. Its count includes its share of the bonds, so a formally empty shell has one too.", "Energies are from the valence-band top, and states are counted down to −17 eV. A shell may have gaps between its marks, so its centre is a mean and needn't be a level. Weight in a distant band can pull a mark far out, and the centre too.", "The shares of the highest filled and the lowest empty state are means over any states that are degenerate with them. Those within 0.3 eV can differ, since a flatter band nearby can outweigh that state.", "The rest of the states lies in shells that aren't named, such as most elements' outer s, or in no orbital, as between the atoms.", "These states are calculated without spin–orbit coupling, which would split At 6p, Br 4p and Tl 6p.", "The remaining notes are on the crystal's structure and ground state.", "Nearly all the compounds of At from which the hull is built are copies of like elements' compounds, so a missing competing phase is likelier than usual.", "Spin–orbit coupling, left out unless a result names it, is strong in At. In our r²SCAN tests it raised four astatides' formation energies by 0.2 eV per At atom, lowered KAtF₄'s by as much, and narrowed the astatides' gaps by up to 0.9 eV.", "Without spin–orbit coupling, the gap in r²SCAN+rVV10 of a halide of Tl or Pb is typically about 10% too narrow.", "With spin–orbit coupling a gap in r²SCAN+rVV10 is usually too narrow, so it needn't be nearer the real one than the gap without."], "structure": {"cell": {"a": 17.159, "b": 4.72, "c": 11.966, "beta": 126.11}, "sites": [["Tl", "2a", 0, 0, 0], ["Tl", "4i", 0.0936, 0, 0.4217], ["Tl", "4i", 0.2894, 0, 0.1969], ["At", "4i", 0.3445, 0, 0.7366], ["Br", "2d", 0, 0.5, 0.5], ["Br", "4i", 0.1175, 0, 0.8659]], "relaxed_in": "r²SCAN+rVV10", "starting_structure": "a guess, made by putting other elements into another crystal's structure, with its cell estimated from like compounds, by learned potentials and a fit to DFT's volumes"}, "values": {"filled_shells": {"Tl 6s": {"electrons_per_atom": 1.9, "centre_eV": -4.26, "lower_mark_eV": -5.5, "upper_mark_eV": -0.8}, "Tl 6p": {"electrons_per_atom": 0.9, "centre_eV": null, "lower_mark_eV": null, "upper_mark_eV": -1.2}, "At 6p": {"electrons_per_atom": 5.1, "centre_eV": -1.48, "lower_mark_eV": -3.4, "upper_mark_eV": -0.5}, "Br 4p": {"electrons_per_atom": 5.4, "centre_eV": -2.23, "lower_mark_eV": -4.2, "upper_mark_eV": -1.1}}, "shares_within_0.3_eV_of_the_valence_band_top_percent": {"At 6p": 45, "Tl 6s": 28, "Br 4p": 23, "Tl 6p": 3, "the rest": 1}, "shares_within_0.3_eV_of_the_conduction_band_bottom_percent": {"Tl 6p": 81, "At 6p": 2, "Tl 6s": 1, "Br 4p": 1, "the rest": 14}, "shares_of_the_highest_filled_state_percent": {"At 6p": 40, "Tl 6s": 31, "Br 4p": 27, "Tl 6p": 1, "the rest": 1}, "shares_of_the_lowest_empty_state_percent": {"Tl 6p": 84, "the rest": 16}}, "ground_state": {"method": "r²SCAN+rVV10", "program": "our DFT code", "energy_above_hull_meV_per_atom": 39, "magnetic_order": "none"}, "notes_on_the_results": {"notes": ["Part of Tl 6p lies far down, among the s bands, which pull its lower mark down to −14.3 eV, and can pull its centre too, which comes out at −3.76 eV, so neither is given as a value."]}, "run_times": {"this_property": ["Our DFT code, r²SCAN+rVV10 single point with density of states (10 atoms, 6×6×6 k-mesh, 13×13×13 k-mesh for the density of states): 2.2 min on 16 vCPUs (Intel Xeon)."]}}